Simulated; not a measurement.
{"formula": "Ca2CmNbO6", "space_group": "Pc", "property": "orbital make-up of the electronic states", "method": {"name": "r²SCAN, with Löwdin's projections of the states", "program": "our DFT code", "known_error": "In our tests on 61 crystals, our DFT code and VASP agreed within 0.05 eV on a centre and 1 point on a share nine times in ten, but another choice of orbitals often changes a share by 10 to 60% of itself, and typically moves a centre by 0.1 eV, or by 0.3 for an early metal's d and 0.7 for a metal's p."}, "notes": ["Our DFT code projects the states on free atoms' orbitals, made orthogonal by Löwdin's method, and our own script averages over energy, so counts and shares are approximate.", "A shell's centre is the mean energy of the middle 80% of its filled states, over all its element's atoms, and its marks are the means around their 10% and 90% points. Its count includes its share of the bonds, so a formally empty shell has one too.", "What a shell has below the lowest energy that is counted, as in the 2s bands of N, O and F, is left out, so its count can be short.", "Energies are from the valence-band top, and states are counted down to −12 eV. A shell may have gaps between its marks, so its centre is a mean and needn't be a level. Weight in a distant band can pull a mark far out, and the centre too.", "In reality the 5f states of Cm are much changed by spin–orbit coupling and by correlation, which are left out, so their figures are only a rough guide.", "The shares of the highest filled and the lowest empty state are means over any states that are degenerate with them. Those within 0.3 eV can differ, since a flatter band nearby can outweigh that state.", "The rest of the states lies in shells that aren't named, such as most elements' outer s, or in no orbital, as between the atoms. Most metals' empty p shells aren't projected on, so their neighbours' counts and shares take in part of that weight.", "The empty d shell of Ca is projected on for the shares, and not for the counts.", "The d shells of Ca and Cm are wide enough to take in part of the neighbours' states, so their weight in the filled states can be too high.", "The remaining notes are on the crystal's structure and ground state.", "Nearly all the compounds of Cm from which the hull is built are copies of like elements' compounds, so a missing competing phase is likelier than usual.", "In a wide-gap oxide of Ti, V, Nb, Ta, Mo or W, the gap in r²SCAN is typically 0 to 15% below the measured edge of absorption, by our tests.", "With spin–orbit coupling a gap in r²SCAN is usually too narrow, so it needn't be nearer the real one than the gap without.", "r²SCAN can choose the wrong magnetic order, or give one to a crystal that really has none."], "caution": "The crystal's structure or ground state is in some doubt; see the notes after the results.", "structure": {"cell": {"a": 5.587, "b": 5.881, "c": 9.827, "beta": 124.35}, "sites": [["Ca", "2a", 0, 0.1939, 0], ["Ca", "2a", 0.2292, 0.2462, 0.7465], ["Cm", "2a", 0.4565, 0.3102, 0.4907], ["Nb", "2a", 0.729, 0.2472, 0.2453], ["O", "2a", 0.0814, 0.0732, 0.3057], ["O", "2a", 0.39, 0.4274, 0.1943], ["O", "2a", 0.4942, 0.0401, 0.6744], ["O", "2a", 0.6208, 0.3049, 0.0182], ["O", "2a", 0.8322, 0.1904, 0.476], ["O", "2a", 0.9819, 0.474, 0.8217]], "relaxed_in": "r²SCAN", "starting_structure": "a guess, made by putting other elements into another crystal's structure, with its cell estimated from like compounds, by learned potentials and a fit to DFT's volumes"}, "values": {"filled_shells": {"Cm 6d": {"electrons_per_atom": 1.2, "centre_eV": -2.81, "lower_mark_eV": -4.1, "upper_mark_eV": -1.2}, "Cm 5f": {"electrons_per_atom": 7.1, "centre_eV": -0.68, "lower_mark_eV": -2.0, "upper_mark_eV": -0.1}, "Nb 4d": {"electrons_per_atom": 2.5, "centre_eV": -3.81, "lower_mark_eV": -4.3, "upper_mark_eV": -2.7}, "O 2p": {"electrons_per_atom": 5.0, "centre_eV": -2.22, "lower_mark_eV": -4.0, "upper_mark_eV": -0.8}}, "shares_within_0.3_eV_of_the_valence_band_top_percent": {"Cm 5f": 62, "O 2p": 34, "Cm 6d": 1, "Ca 3d": 1, "Nb 4d": 1, "the rest": 1}, "shares_within_0.3_eV_of_the_conduction_band_bottom_percent": {"Nb 4d": 58, "O 2p": 15, "Cm 5f": 11, "Ca 3d": 7, "Cm 6d": 4, "the rest": 4}, "shares_of_the_highest_filled_state_percent": {"Cm 5f": 57, "O 2p": 40, "Cm 6d": 1, "Ca 3d": 1, "the rest": 1}, "shares_of_the_lowest_empty_state_percent": {"Nb 4d": 59, "O 2p": 12, "Cm 5f": 11, "Ca 3d": 11, "Cm 6d": 3, "the rest": 5}}, "ground_state": {"method": "r²SCAN", "program": "our DFT code", "energy_above_hull_meV_per_atom": 1, "magnetic_order": "antiferromagnetic", "kind_of_order_is_decided_in_this_method": false}, "notes_on_the_results": {"notes": ["The remaining notes are on the crystal's structure and ground state.", "The magnetic order is undecided, since the lowest states are too close to rank with confidence.", "The gap depends on the order: in r²SCAN and on the same k-points, another state, with a net moment of 7.0 μB per formula unit, has a gap that is 0.17 eV narrower.", "The ground state's band edges weren't searched for again with spin–orbit coupling, so its gap with that may be too wide."]}, "run_times": {"this_property": ["Our DFT code, r²SCAN single point with density of states, 2 runs (40 atoms, 48 k-points, 448-point k-mesh for the density of states, spin-polarised): 7.4 to 9.4 min each on 16 vCPUs.", "Of these, the runs added for the analysis of the shells (methods run: r²SCAN) used 2.0 vCPU-hours.", "Of these, the runs added for the analysis of the band edges (methods run: r²SCAN) used 2.5 vCPU-hours.", "A calculation may also rest on runs that weren't added for it."]}}